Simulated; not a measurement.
{"material": "amorphous Si₄₂Y₄₀La₁₈ oxynitride with 22% N", "family": "silicate, aluminate and oxynitride glasses", "design": {"Al": 0, "Mg": 0, "Sr": 0, "La": 18, "Y": 40, "Sc": 0, "Ta": 0, "Ti": 0, "nitrogen": 22}, "nominal_atomic_percent": {"Si": 16.53, "Y": 15.74, "La": 7.08, "O": 47.3, "N": 13.34}, "method": "One small cell of this glass, which a learned potential quenched from the melt. r²SCAN in the DFT code relaxed the atoms without spin, in a cell whose volume the potential had set, and HSE06 was run on the result. A gap lies between a cell's highest filled and lowest empty levels at Γ, so tail and defect states count. The formation energy is from the elements' crystals and O₂ and N₂ molecules, with no correction. The quench is many orders of magnitude faster than any real melt's, and the glass has no hydrogen or pores, so a deposited film may be denser or lighter. This composition may crystallise, unmix or lose nitrogen when it is really melted.", "check_against_measurements": "None of these values has been checked against measurements.", "atoms_in_the_cell": {"La": 6, "N": 11, "O": 40, "Si": 14, "Y": 13}, "shows_crystalline_order": false, "formation_energy_ev_per_atom": -2.999, "r2scan_gap_ev": 3.077, "hse06_gap_ev": 3.95, "relaxation": {"converged": true, "steps": 7, "energy_change_ev": -0.153, "largest_force_left_ev_per_angstrom": 0.058}, "structure_from_the_learned_potential": {"cubic_cell_side_angstrom": 10.511, "positions_angstrom": {"La": [[2.739, 3.449, 5.65], [9.943, 7.87, 0.16], [10.042, 5.732, 5.961], [4.641, 5.475, 2.981], [5.833, 6.528, 10.059], [3.468, 1.666, 2.497]], "N": [[6.086, 9.65, 5.809], [4.852, 3.224, 3.75], [5.96, 4.314, 6.046], [7.8, 6.338, 6.78], [4.562, 1.509, 6.518], [4.7, 4.39, 0.452], [2.769, 5.797, 9.318], [6.938, 1.724, 5.301], [5.041, 7.053, 6.49], [2.208, 0.006, 6.372], [9.641, 2.42, 10.179]], "O": [[0.118, 5.301, 8.533], [9.622, 5.692, 0.955], [1.872, 1.754, 4.244], [0.932, 1.27, 1.257], [2.93, 6.109, 1.402], [2.48, 5.356, 4.096], [6.555, 6.395, 4.311], [10.131, 3.331, 2.381], [9.151, 8.632, 7.683], [0.087, 3.618, 5.452], [8.218, 9.054, 4.391], [9.764, 6.213, 3.698], [1.726, 9.698, 3.702], [4.068, 7.813, 3.539], [5.81, 1.986, 9.976], [8.805, 1.172, 2.036], [2.021, 3.786, 0.627], [0.822, 7.635, 2.029], [6.529, 10.073, 1.478], [6.684, 4.248, 9.089], [6.605, 8.407, 8.233], [4.058, 8.093, 10.086], [8.956, 9.076, 1.82], [4.506, 9.639, 7.836], [3.597, 10.412, 1.129], [2.635, 7.881, 7.642], [7.298, 3.961, 0.965], [7.673, 3.797, 3.914], [1.992, 5.49, 6.705], [10.295, 0.321, 5.125], [2.043, 3.405, 8.154], [1.467, 8.351, 9.747], [6.407, 6.847, 1.68], [8.428, 10.45, 10.204], [4.881, 0.296, 3.846], [8.204, 1.376, 7.961], [0.682, 7.859, 5.665], [0.083, 0.428, 8.713], [3.215, 0.839, 8.871], [8.174, 6.798, 9.402]], "Si": [[5.478, 8.609, 6.974], [8.101, 10.351, 1.32], [6.335, 6.002, 5.933], [5.509, 0.687, 5.295], [10.045, 2.088, 1.319], [2.784, 7.531, 9.203], [6.065, 3.516, 10.493], [3.121, 4.924, 0.262], [9.179, 1.063, 9.228], [1.467, 0.299, 4.882], [6.287, 3.291, 4.678], [7.985, 7.51, 7.93], [3.541, 0.419, 7.32], [1.698, 4.987, 8.228]], "Y": [[2.774, 8.539, 1.928], [0.897, 5.358, 2.388], [10.19, 8.523, 3.729], [5.0, 10.361, 10.101], [8.008, 5.492, 2.569], [8.247, 10.269, 6.142], [6.187, 8.708, 3.528], [0.838, 9.164, 7.544], [8.907, 4.567, 9.791], [1.555, 1.936, 9.715], [6.335, 2.624, 7.549], [2.854, 7.213, 5.49], [9.376, 2.399, 4.27]]}}, "structure_relaxed_by_dft": {"cubic_cell_side_angstrom": 10.511, "positions_angstrom": {"La": [[2.711, 3.446, 5.671], [9.953, 7.895, 0.16], [10.03, 5.721, 5.96], [4.642, 5.479, 2.97], [5.864, 6.545, 10.083], [3.559, 1.692, 2.522]], "N": [[6.093, 9.655, 5.825], [4.914, 3.213, 3.719], [5.956, 4.311, 6.037], [7.781, 6.35, 6.783], [4.555, 1.486, 6.502], [4.695, 4.459, 0.455], [2.709, 5.829, 9.343], [6.96, 1.725, 5.294], [5.039, 7.065, 6.473], [2.238, 10.456, 6.332], [9.628, 2.426, 10.17]], "O": [[0.093, 5.293, 8.517], [9.623, 5.701, 0.955], [1.912, 1.734, 4.241], [0.892, 1.247, 1.251], [2.888, 6.111, 1.422], [2.486, 5.329, 4.117], [6.549, 6.384, 4.309], [10.126, 3.322, 2.363], [9.146, 8.618, 7.672], [0.102, 3.587, 5.442], [8.217, 9.037, 4.383], [9.77, 6.225, 3.704], [1.736, 9.681, 3.672], [4.043, 7.81, 3.532], [5.749, 1.995, 10.082], [8.77, 1.179, 2.012], [2.035, 3.769, 0.641], [0.822, 7.626, 2.028], [6.533, 10.043, 1.435], [6.678, 4.215, 9.1], [6.607, 8.412, 8.251], [4.058, 8.096, 10.09], [8.97, 9.087, 1.83], [4.491, 9.605, 7.833], [3.601, 10.423, 1.096], [2.611, 7.885, 7.65], [7.264, 4.028, 0.983], [7.744, 3.836, 3.989], [1.962, 5.488, 6.707], [10.327, 0.289, 5.107], [2.042, 3.423, 8.189], [1.497, 8.416, 9.784], [6.427, 6.893, 1.695], [8.472, 10.432, 10.194], [4.935, 0.272, 3.836], [8.142, 1.356, 7.981], [0.674, 7.856, 5.667], [0.069, 0.471, 8.655], [3.195, 0.819, 8.836], [8.19, 6.812, 9.417]], "Si": [[5.494, 8.6, 6.983], [8.106, 10.341, 1.298], [6.322, 6.004, 5.941], [5.534, 0.693, 5.291], [10.019, 2.076, 1.304], [2.77, 7.559, 9.211], [6.046, 3.539, 0.005], [3.093, 4.945, 0.27], [9.168, 1.075, 9.213], [1.49, 0.279, 4.85], [6.328, 3.284, 4.673], [7.984, 7.505, 7.94], [3.546, 0.385, 7.294], [1.677, 5.001, 8.232]], "Y": [[2.777, 8.532, 1.903], [0.895, 5.36, 2.4], [10.205, 8.53, 3.732], [4.991, 10.362, 10.087], [8.009, 5.506, 2.596], [8.246, 10.243, 6.125], [6.189, 8.696, 3.543], [0.836, 9.157, 7.522], [8.9, 4.57, 9.802], [1.556, 1.906, 9.732], [6.301, 2.64, 7.536], [2.847, 7.223, 5.485], [9.408, 2.384, 4.257]]}}, "run_times": ["a learned potential's quench at 7 K/ps in LAMMPS, 4 melts to a run, 4 runs (399 to 401 atoms): 3,152 to 3,879 s each on 4 vCPUs (AMD EPYC).", "a learned potential's quench of 6 small cells in LAMMPS (81 atoms): 226 s on 4 vCPUs (AMD EPYC).", "r²SCAN relaxation, 6 runs (79 to 84 atoms): 33 to 78 s each on 16 vCPUs (AMD EPYC, Intel Xeon).", "r²SCAN single point, 6 runs (79 to 84 atoms): 5 to 15 s each on 16 vCPUs (AMD EPYC, Intel Xeon).", "HSE06 single point, 6 runs (79 to 84 atoms): 13 to 27 s each on 16 vCPUs (AMD EPYC, Intel Xeon)."]}